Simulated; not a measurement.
{"material": "P-3m1 SbTe(0001) on Fm-3m RbI(100)", "family": "junctions of semiconductors and insulators", "design": {"substrate": "RbI", "film": "SbTe", "fit": 1}, "method": "Our DFT code. r²SCAN+rVV10 with PAW at 480 eV and a dipole correction, on two stoichiometric slabs that meet at one interface, in vacuum. A metal's slab is about 12 Å thick, and another's about 18 to 22 Å, or less in the densest crystals. The learned potential PET-MAD, with D3, thins the strained film, relaxes each slab's far face, and searches the placings of a few stored endings. It moves a magnetic metal, and some other magnets, only as a whole, and those thin as a usual metal does. For up to three pairs of endings, DFT then relaxes up to 6 Å on each side of the interface, with the rest of the film rigid, and the same atoms of each slab alone. The values are those of the pair with the highest work of separation less the cost of its two cuts, which is the potential's less what the bare slabs gain in DFT. Band edges are the unstrained bulk crystals' in HSE06, plus spin–orbit shifts from r²SCAN in VASP where an element is as heavy as Cu (in a magnet, only with Se, Br, Te or I). They are lined up by the atoms' potentials in each slab's middle, and followed to the interface along any field there. Where a metal's carriers enter r²SCAN's own bands, they are read just behind the relaxed atoms. The crystals were relaxed once beforehand in VASP's r²SCAN+rVV10, and PET-MAD ranked their faces.", "check_against_measurements": {"summary": "The valence offsets were compared with published measurements on 103 pairs, whatever face was measured, and the conduction offsets on 40, many of them derived from measured gaps. They were 0.91 and 0.93 eV off (root mean square). Half of the valence offsets were within 0.38 eV, but 19 missed by over 1 eV, and the worst by 3.9 eV. Sorted afterwards, those with a face that is said to be made neutral by a partly filled plane, or with a warning of a field, did no better than predicting no change, and those with a gap of over 6 eV were about 1.2 eV off. The work and the dipole are unchecked. About a fifth of the library was added after this comparison: most of its magnets, ordered alloys and semimetals, every crystal of over 24 atoms, and those with Pr, Nd or a noble gas.", "properties": {"valence offset": {"bar": "missed, with a mean error in a change of 0.92 eV, against a bar of 0.35 and 1.76 for predicting no change", "least_change_taken_as_resolved": "0.95 eV"}, "conduction offset": {"bar": "missed, with a mean error in a change of 0.70 eV, against a bar of 0.35 and 1.42 for predicting no change", "least_change_taken_as_resolved": "0.95 eV"}}}, "known_limit": "Our DFT code often warns that a k-mesh, which is shifted off Γ, lacks the crystal's symmetry. For 107 bulk crystals with that warning, the HSE06 gaps were within 0.1 eV of VASP's. Its effect on the slabs is untested.", "no_result": "The band edges of bulk SbTe couldn't be calculated, so no DFT was run on the interface. The electrons did not reach self-consistency.", "run_times": ["r²SCAN+rVV10 potentials and edges of a bulk crystal in our DFT code, 2 runs (2 to 12 atoms): 3 to 6 s each on 16 vCPUs (AMD EPYC).", "HSE06 band edges of a bulk crystal in our DFT code, 2 runs (2 to 12 atoms): 5 to 38 s each on 16 vCPUs (AMD EPYC).", "structure search with the learned potential PET-MAD and D3 (90 atoms): 109 s on 16 vCPUs (Intel Xeon)."]}